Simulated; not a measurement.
{"formula": "CaRuGa2", "space_group": "Pnma", "property": "plasma frequency and Fermi velocity", "method": {"name": "r²SCAN", "program": "The DFT code and BoltzTraP2 26.3.1", "known_error": "In our tests on 28 metals, its plasma frequencies missed the measured ones by 13% in the median and were mostly too high, most of all in the magnets Fe and FeSn, at 1.7 and 2.6 times the measured."}, "notes": ["BoltzTraP2 interpolated the bands from 833 irreducible k-points. The sums over the Fermi surface are at 300 K, without spin–orbit coupling. The plasma frequency is Drude's, unscreened. All electrons are taken to have one mean free path λ, which isn't calculated. Correlations that make electrons heavier are left out."], "structure": {"cell": {"a": 7.362, "b": 6.802, "c": 6.007}, "sites": [["Ca", "4c", 0.0352, 0.25, 0.108], ["Ru", "4c", 0.3589, 0.25, 0.8421], ["Ga", "8d", 0.1549, 0.0524, 0.5884]], "relaxed_in": "r²SCAN", "starting_structure": "a guess, made by putting other elements into another crystal's structure, and relaxing or resizing it with learned potentials"}, "values": {"plasma_frequency_eV": 2.29, "rms_fermi_velocity_1e5_m_per_s": 2.77, "resistivity_times_mean_free_path_1e-16_ohm_m2": 28.0, "lowest_plasma_frequency_eV": 1.83, "highest_plasma_frequency_eV": 2.53, "resistivity_times_mean_free_path_along_best_axis_1e-16_ohm_m2": 22.8, "resistivity_times_mean_free_path_along_worst_axis_1e-16_ohm_m2": 41.5}, "ground_state": {"method": "r²SCAN", "program": "dft", "energy_above_hull_meV_per_atom": 0, "magnetic_order": "none"}, "notes_on_the_results": {"notes": ["The plasma frequency is 2.53 eV along a, 2.46 along b and 1.83 along c, with a root mean square of 2.29. On their own k-mesh, these sums have 0.49 states per eV and atom at the Fermi level.", "The resistivity times λ is 22.8 × 10⁻¹⁶ Ω m² along b, 25.4 along a and 41.5 along c, with a harmonic mean of 28.0."]}, "run_times": {"this_property": ["r²SCAN single point with band energies, 7 runs (16 atoms, 160 k-points): from 14 s (bands at 54 k-points) to 52 s (bands at 833 k-points) on 16 vCPUs (AMD EPYC), summing to 3.2 min.", "BoltzTraP2, band interpolation and Boltzmann transport, 4 runs (16 atoms, 6 bands): from 3 s (54 irreducible k-points) to 6 s (833 irreducible k-points) on 4 vCPUs (AMD EPYC), summing to 17 s.", "Together these used 53 vCPU-minutes."]}}